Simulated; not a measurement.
{"material": "Pmmn TaNi₃(001) on Fm-3m GeTe(111)", "family": "metals on semiconductors and insulators", "design": {"substrate": "GeTe Fm-3m", "film": "TaNi3", "fit": 1}, "method": "One abrupt interface between two stoichiometric slabs in vacuum, at 0 K, with the film strained to the substrate. Indices are on the axes of each space group's standard setting. Each crystal was relaxed beforehand in r²SCAN+rVV10 in VASP. The learned potential PET-MAD ranked its faces and endings, and with D3 chose the arrangement, and but for magnetic metals and some other magnets set the film's thinning and inner displacements and each slab's far face, which DFT holds as they are. r²SCAN+rVV10 in our DFT code (PAW, 480 eV, dipole correction) relaxed up to 6 Å on each side of the interface, and the same atoms of each slab alone, for up to three pairs of endings. The values are those of the pair with the highest work of separation less the cost of its two cuts, which is the potential's less what the bare slabs gain in DFT. Band edges are those of the unstrained bulk crystals in HSE06, plus any spin–orbit shift from r²SCAN in VASP, lined up by the atoms' potentials in each slab's middle, and followed to the interface along any field there.", "check_against_measurements": {"summary": "The barriers were compared with published measurements on 249 pairs, whatever face was measured and with a pair's two barriers related by its measured gap, and were 0.45 eV off for electrons and 0.53 for holes (root mean square), with the largest misses on wide gaps. Their differences between two substrates under one metal beat predicting none, though for electrons only narrowly without the gaps of over 5 eV, but those between two metals on one substrate didn't: they were 0.44 eV off against 0.38, though 70% of those measured at 0.2 eV or more had the right sign. The works were compared with those of 62 pairs, mostly from liquid drops on ceramics or glass and then raised by 28% (the median by which the solid metals' calculated surface energies exceed their liquids' measured surface tensions), and were 0.76 J/m² too high on average, most of all on nitrides, SiC and diamond, and their differences were worse than predicting none (1.04 against 0.54 J/m²). The dipole is unchecked. Where two metals' barriers were calculated to differ by 0.65 eV or more, the measured difference was typically a third of that, so a ranking of metals is the calculation's, and may not hold in real contacts. The 25 electron barriers that were calculated at 0.6 eV or less, with 1.5 eV or more for holes, were 0.5 eV too low on average. About a fifth of the library was added after this comparison: most of its magnets, ordered alloys and semimetals, every crystal of over 24 atoms, and those with Pr, Nd or a noble gas. Eleven electron barriers with those metals, seven of them Cr's, were then 0.77 eV off, or 0.43 without Cr on BN, which was 2.2 eV too low. Three more were stopped unfinished.", "properties": {"electron barrier": {"bar": "missed, with an error in a change of substrate of 0.63 eV, against a bar of 0.40 and 1.31 for predicting no change", "least_change_taken_as_resolved": "0.65 eV"}, "hole barrier": {"bar": "missed, with an error in a change of substrate of 0.80 eV, against a bar of 0.40 and 1.71 for predicting no change", "least_change_taken_as_resolved": "0.8 eV"}}, "failed": {"a barrier's change between two metals on one substrate": "an error of 0.44 eV, against a bar of 0.40 and 0.38 for predicting no change", "work of separation": "an error in a change of 1.04 J/m², against a bar of 0.45 and 0.54 for predicting no change"}}, "known_limit": "Against measurements of liquid metals on crystals with a gap, this method's works of separation did worse than predicting no change. They are those of ideal, clean faces, and can be many times the measured ones, above all on diamond, SiC and nitrides. Our DFT code often warns that a k-mesh, which is shifted off Γ, lacks the crystal's symmetry. For 107 bulk crystals with that warning, the HSE06 gaps were within 0.1 eV of VASP's. Its effect on the slabs is untested.", "warnings": ["Spin–orbit coupling may close or invert GeTe's gap, which these edges don't allow for, so they may be out by a few tenths of an eV.", "Nothing tests how far the two crystals would react in time, or whether this interface could be grown. Other faces, endings or oxygen contents can give very different values."], "caution": "Some of these results are doubtful; see the notes after them.", "substrate": {"formula": "GeTe", "space_group": "Fm-3m", "lattice_lengths_A": [5.945, 5.945, 5.945], "face": "(111)", "cells_in_the_ending": 2, "outer_planes_before_relaxing": "Ge, Te₂ at 1.7 Å", "on_the_relaxed_bare_face": "each element's outermost atom lies at a depth of 0.0 Å for Ge and 1.3 Å for Te", "hse06_gap_eV": 0.28, "r2scan_rvv10_gap_without_spin_orbit_coupling_eV": 0.12, "spin_orbit_coupling_included": true, "bare_ionisation_energy_eV": 4.43, "bare_electron_affinity_eV": 4.15}, "film": {"formula": "TaNi3", "space_group": "Pmmn", "lattice_lengths_A": [4.198, 5.043, 4.493], "face": "(001)", "cells_in_the_ending": 1, "outer_planes_before_relaxing": "Ni₂, TaNi at 0.8 Å, TaNi at 2.3 Å", "on_the_relaxed_bare_face": "each element's outermost atom lies at a depth of 0.0 Å for Ni and 0.9 Å for Ta", "note": "The lattice lengths are the unstrained crystal's, and the bare levels the strained film's.", "bare_work_function_eV": 4.98}, "fit": "3 cells of TaNi₃(001) on 4 of GeTe(111), with [100] along [10-1], in 61.2 Å² and 128 atoms; the film is strained by +0.1% and −3.8% in the plane and +1.6% along its normal", "values": {"electron_barrier_eV": 0.15, "hole_barrier_eV": 0.13, "work_of_separation_J_per_m2": 2.14, "shortest_distance_across_A": 2.24, "interface_dipole_eV": 0.68}, "standard_errors": {"electron_barrier_eV": 0.2, "hole_barrier_eV": 0.2, "interface_dipole_eV": 0.2}, "definitions": {"electron_barrier_eV": "The substrate's conduction edge less the Fermi level.", "hole_barrier_eV": "The Fermi level less the substrate's valence edge.", "work_of_separation_J_per_m2": "The energy to part the interface into two relaxed slabs, with the film still strained.", "shortest_distance_across_A": "The shortest distance between an atom of the substrate and one of the film.", "interface_dipole_eV": "How far joining raises the film's levels against the substrate's, from where a common vacuum level puts them.", "standard_errors": "Rough allowances for tied endings, a field in a slab, charge in r²SCAN's bands or a semimetal's gap on the k-mesh. They aren't statistical, and leave out the method's own error."}, "search": ["the learned potential PET-MAD, with D3's dispersion, relaxed 32 placings, and has a work of separation of 2.23 J/m² for this one", "GeTe(111) is made neutral by a partly filled outer plane, and ends, before relaxing and in 2 cells of its face, in Ge, Te₂ at 1.7 Å", "TaNi₃ ends, before relaxing and in one cell of its face, in Ni₂, TaNi at 0.8 Å, TaNi at 2.3 Å"], "other_endings": [], "bonding": "shortest distance across 2.24 Å (Ni–Ge, the film's atom first); contacts within 1.17 times their covalent radii and 0.7 Å of both atoms' shortest: Ni–Ge 13.1 per nm² at 2.24–2.82 Å, Ni–Te 11.4 per nm² at 2.46–2.69 Å, Ta–Ge 1.6 per nm² at 2.77 Å, Ta–Te 3.3 per nm² at 2.93–2.98 Å", "structure": {"cell_A": [[4.204, 0.0, 0.0], [0.0, 14.562, 0.0], [0.0, 0.0, 50.4]], "symbols": "Ge Te Te Ge Ge Te Te Ge Ge Te Te Ge Ge Te Te Ge Ge Te Te Ge Ge Te Te Ge Ge Te Te Ge Ge Te Te Ge Ge Te Te Ge Ge Te Te Ge Ge Te Te Ge Ge Te Te Ge Ge Te Te Ge Ge Te Te Ge Ni Ni Ni Ta Ta Ni Ni Ni Ni Ni Ni Ta Ta Ni Ni Ni Ni Ni Ni Ta Ta Ni Ni Ni Ni Ni Ni Ta Ta Ni Ni Ni Ni Ni Ni Ta Ta Ni Ni Ni Ni Ni Ni Ta Ta Ni Ni Ni Ni Ni Ni Ta Ta Ni Ni Ni Ni Ni Ni Ta Ta Ni Ni Ni Ni Ni Ni Ta Ta Ni Ni Ni", "substrate_atoms": 56, "positions_from_the_learned_potential_A": [[2.12, 6.06, 6.76], [0.01, 4.82, 8.13], [2.11, 1.15, 8.15], [0.01, 7.32, 9.69], [2.11, 3.71, 10.2], [2.1, 6.01, 11.76], [0.0, 2.41, 11.67], [2.1, 1.21, 13.44], [4.2, 4.85, 13.44], [0.0, 7.28, 15.15], [2.1, 3.64, 15.15], [0.0, 2.43, 16.87], [2.1, 6.07, 16.87], [2.1, 1.21, 18.59], [4.2, 4.85, 18.59], [2.1, 3.64, 20.3], [0.0, 7.28, 20.3], [0.0, 2.43, 22.02], [2.1, 6.07, 22.02], [0.0, 4.85, 23.73], [2.1, 1.21, 23.73], [2.14, 3.8, 25.72], [0.04, 7.26, 25.27], [2.12, 6.17, 27.18], [3.79, 2.98, 27.99], [0.07, 5.5, 29.06], [1.22, 0.48, 29.47], [2.29, 2.93, 30.1], [2.12, 13.34, 6.76], [0.01, 12.1, 8.13], [2.11, 8.43, 8.15], [0.01, 0.04, 9.69], [2.11, 10.99, 10.2], [2.1, 13.3, 11.76], [0.0, 9.69, 11.67], [2.1, 8.49, 13.44], [4.2, 12.13, 13.44], [0.0, 14.56, 15.15], [2.1, 10.92, 15.15], [0.0, 9.71, 16.87], [2.1, 13.35, 16.87], [2.1, 8.49, 18.59], [4.2, 12.13, 18.59], [2.1, 10.92, 20.3], [0.0, 14.56, 20.3], [0.0, 9.71, 22.02], [2.1, 13.35, 22.02], [0.0, 12.13, 23.73], [2.1, 8.49, 23.73], [2.08, 10.82, 25.53], [4.17, 0.04, 25.42], [2.13, 13.46, 26.93], [4.16, 9.66, 27.13], [4.16, 12.08, 28.44], [2.28, 8.7, 29.89], [2.2, 11.8, 30.25], [2.32, 1.71, 43.64], [2.32, 13.88, 43.64], [0.22, 0.51, 42.98], [0.22, 2.94, 42.79], [2.32, 0.52, 41.48], [2.32, 2.94, 41.26], [0.22, 1.73, 40.57], [0.22, 13.86, 40.57], [2.32, 1.72, 39.14], [2.32, 13.87, 39.14], [0.22, 0.52, 38.42], [0.22, 2.94, 38.25], [2.32, 0.52, 36.91], [2.32, 2.94, 36.75], [0.22, 1.73, 36.01], [0.21, 13.87, 36.02], [2.33, 1.72, 34.58], [2.31, 13.89, 34.59], [0.22, 0.53, 33.83], [0.24, 2.95, 33.71], [2.3, 0.5, 32.3], [2.36, 2.94, 32.33], [0.16, 1.74, 31.46], [0.19, 13.86, 31.5], [2.32, 11.42, 43.64], [2.32, 9.02, 43.64], [0.22, 10.22, 42.98], [0.22, 12.65, 42.79], [2.32, 10.22, 41.48], [2.32, 12.65, 41.26], [0.22, 11.44, 40.57], [0.22, 9.0, 40.57], [2.32, 11.43, 39.14], [2.32, 9.02, 39.14], [0.22, 10.22, 38.42], [0.22, 12.65, 38.25], [2.32, 10.22, 36.91], [2.32, 12.65, 36.75], [0.21, 11.43, 36.03], [0.21, 9.0, 36.02], [2.31, 11.42, 34.63], [2.31, 9.0, 34.61], [0.2, 10.21, 33.87], [0.21, 12.66, 33.76], [2.29, 10.18, 32.44], [2.32, 12.66, 32.35], [0.18, 11.45, 31.55], [0.19, 9.0, 31.43], [2.32, 6.57, 43.64], [2.32, 4.17, 43.64], [0.22, 5.37, 42.98], [0.22, 7.8, 42.79], [2.32, 5.37, 41.48], [2.32, 7.8, 41.26], [0.22, 6.59, 40.57], [0.22, 4.15, 40.57], [2.32, 6.58, 39.14], [2.32, 4.16, 39.14], [0.22, 5.37, 38.42], [0.22, 7.8, 38.25], [2.32, 5.37, 36.91], [2.32, 7.8, 36.75], [0.22, 6.59, 35.99], [0.22, 4.16, 36.01], [2.32, 6.57, 34.56], [2.34, 4.17, 34.59], [0.23, 5.37, 33.83], [0.21, 7.79, 33.69], [2.34, 5.35, 32.36], [2.3, 7.74, 32.19], [0.21, 6.53, 31.45], [0.32, 4.13, 31.34]], "relaxed_positions_A": [[2.12, 6.06, 6.76], [0.01, 4.82, 8.13], [2.11, 1.15, 8.15], [0.01, 7.32, 9.69], [2.11, 3.71, 10.2], [2.1, 6.01, 11.76], [0.0, 2.41, 11.67], [2.1, 1.21, 13.44], [4.2, 4.85, 13.44], [0.0, 7.28, 15.15], [2.1, 3.64, 15.15], [0.0, 2.43, 16.87], [2.1, 6.07, 16.87], [2.1, 1.21, 18.59], [4.2, 4.85, 18.59], [2.1, 3.64, 20.3], [0.0, 7.28, 20.3], [0.0, 2.43, 22.02], [2.1, 6.07, 22.02], [0.0, 4.85, 23.73], [2.1, 1.21, 23.73], [2.13, 3.76, 25.71], [0.04, 7.25, 25.28], [2.1, 6.15, 27.12], [3.76, 3.03, 28.09], [0.07, 5.55, 29.05], [1.39, 0.43, 29.52], [2.24, 2.98, 30.12], [2.12, 13.34, 6.76], [0.01, 12.1, 8.13], [2.11, 8.43, 8.15], [0.01, 0.04, 9.69], [2.11, 10.99, 10.2], [2.1, 13.3, 11.76], [0.0, 9.69, 11.67], [2.1, 8.49, 13.44], [4.2, 12.13, 13.44], [0.0, 14.56, 15.15], [2.1, 10.92, 15.15], [0.0, 9.71, 16.87], [2.1, 13.35, 16.87], [2.1, 8.49, 18.59], [4.2, 12.13, 18.59], [2.1, 10.92, 20.3], [0.0, 14.56, 20.3], [0.0, 9.71, 22.02], [2.1, 13.35, 22.02], [0.0, 12.13, 23.73], [2.1, 8.49, 23.73], [2.08, 10.79, 25.52], [4.19, 0.03, 25.37], [2.09, 13.53, 27.0], [4.19, 9.68, 27.06], [4.18, 12.12, 28.38], [2.29, 8.68, 29.97], [2.2, 11.8, 30.23], [2.33, 1.7, 43.67], [2.32, 13.87, 43.67], [0.22, 0.5, 43.01], [0.22, 2.93, 42.82], [2.33, 0.51, 41.52], [2.33, 2.93, 41.29], [0.22, 1.72, 40.6], [0.22, 13.85, 40.6], [2.32, 1.71, 39.18], [2.33, 13.86, 39.18], [0.22, 0.51, 38.45], [0.22, 2.93, 38.29], [2.32, 0.51, 36.95], [2.32, 2.93, 36.78], [0.22, 1.72, 36.03], [0.22, 13.86, 36.04], [2.33, 1.72, 34.61], [2.33, 13.87, 34.61], [0.22, 0.52, 33.86], [0.24, 2.93, 33.72], [2.33, 0.51, 32.35], [2.37, 2.95, 32.36], [0.18, 1.75, 31.46], [0.21, 13.86, 31.5], [2.33, 11.41, 43.67], [2.32, 9.01, 43.67], [0.22, 10.21, 43.01], [0.22, 12.64, 42.82], [2.33, 10.21, 41.52], [2.33, 12.64, 41.29], [0.22, 11.43, 40.6], [0.22, 8.99, 40.6], [2.32, 11.42, 39.18], [2.33, 9.01, 39.18], [0.22, 10.21, 38.45], [0.22, 12.64, 38.29], [2.32, 10.21, 36.95], [2.32, 12.64, 36.78], [0.22, 11.42, 36.05], [0.22, 8.99, 36.04], [2.32, 11.42, 34.65], [2.31, 8.98, 34.64], [0.21, 10.2, 33.89], [0.23, 12.65, 33.76], [2.3, 10.2, 32.48], [2.35, 12.66, 32.34], [0.19, 11.45, 31.55], [0.19, 9.01, 31.48], [2.33, 6.56, 43.67], [2.32, 4.16, 43.67], [0.22, 5.36, 43.01], [0.22, 7.79, 42.82], [2.33, 5.36, 41.52], [2.33, 7.79, 41.29], [0.22, 6.58, 40.6], [0.22, 4.14, 40.6], [2.32, 6.57, 39.18], [2.33, 4.15, 39.18], [0.22, 5.36, 38.45], [0.22, 7.79, 38.29], [2.32, 5.36, 36.95], [2.32, 7.79, 36.78], [0.22, 6.57, 36.02], [0.23, 4.15, 36.03], [2.32, 6.56, 34.59], [2.34, 4.16, 34.61], [0.22, 5.36, 33.83], [0.21, 7.78, 33.72], [2.33, 5.34, 32.39], [2.3, 7.73, 32.24], [0.2, 6.55, 31.45], [0.3, 4.14, 31.33]], "largest_force_eV_per_A": 0.059}, "notes_on_the_results": {"warnings": ["GeTe's bare levels, and so the dipole, are those of its partly filled plane, and may be far from a real surface's. So may the line-up, where the crystals hardly bond.", "The Fermi level has reached r²SCAN's own valence band, whose carriers hold it back, so the barriers are less sure. The edges are read just behind the relaxed atoms.", "The joined cell has rearranged, moving an atom of Te in GeTe by 1.2 Å, and another search could end elsewhere."]}, "run_times": ["structure search with the learned potential PET-MAD and D3 (128 atoms): 198 s on 16 vCPUs (Intel Xeon).", "r²SCAN+rVV10 potentials and edges of a bulk crystal in our DFT code (2 atoms): 3 s on 16 vCPUs (AMD EPYC).", "HSE06 band edges of a bulk crystal in our DFT code (2 atoms): 5 s on 16 vCPUs (AMD EPYC).", "r²SCAN+rVV10 relaxation of a slab in our DFT code, 3 runs (56 to 128 atoms): 101 to 1,252 s each on 16 vCPUs (AMD EPYC, Intel Xeon).", "r²SCAN+rVV10 single point of a slab in our DFT code, 3 runs (56 to 128 atoms): 80 to 694 s each on 16 vCPUs (Intel Xeon)."]}